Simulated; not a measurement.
{"title": "Diffusion of N through Os, as an interstitial", "series": ["Light impurities in Os, between the sites", "N in elemental metals, between the sites"], "method": "Plane-wave PAW DFT in VASP 6.6.1, in a neutral periodic cell of the ideal crystal, of fixed size, with no spin–orbit coupling. The supercells have no spin, though PBEsol tested the guest's main structures for a moment. The learned potentials PET-OMat-S 1.0 and PET-MAD-S 1.6 proposed structures and shaped the optimiser's steps, and give none of the values. r²SCAN relaxed them with quicker settings: a coarse 3×3×2 k-mesh, a smearing of 0.2 eV, a cutoff of 400 eV, and softer PAW datasets, some with fewer semicore shells. Those also gave the guest's force constants, by central differences with the host held still. Its final energies are single points at 500 eV, with the recommended or harder datasets, on a 5×5×5 mesh in the coarse mesh's density (Harris's energy), extrapolated from a smearing of 0.1 eV to none. For those each structure was given any symmetry that it had within 0.1 Å, and stretched to those datasets' lattice, which was relaxed at 800 eV. r²SCAN+rVV10, PBEsol and RPBE gave single points at those structures on the coarse mesh, stretched to each one's own lattice (for r²SCAN+rVV10 only to first order, by the pressure), and take r²SCAN's correction for the mesh and its force constants. Each relaxed its own gases and elements.", "search": "Between them the potentials found 5 forms and tried 72 paths. r²SCAN's runs on those that could matter numbered 7 for single points, 1 for relaxations and 2 for searches for saddles. Each new saddle that converged was followed down to its ends. Twenty random cases were searched again, harder and from another seed but with the same potentials. They gave no path that was over 0.02 eV (1%) lower. The guest may push out a host atom that stays near, but the crystal has no other defect. In a real film, grain boundaries are often much faster than the lattice.", "definitions": "A migration barrier is the highest saddle of the lowest path found on which the guest can travel without end in those directions, over its lowest form. Directions are on the conventional cell's three axes. The diffusivity is a lone interstitial's, from harmonic transition-state theory for each hop found, summed over the crystal's network of them. It counts only the guest's own vibrations, and leaves out the host's, tunnelling, recrossing, expansion, melting and changes of phase. The theory fails where a barrier is under a few kT, and an error of 0.1 eV is 0.75 decades at 400 °C. The activation energy and D₀ are those of the tangent to ln D against 1/kT. The permeability is the interstitials' steady flux times a film's thickness, with 1 bar of each named gas on one side and no guest on the other. It assumes a dilute solution, surfaces in equilibrium with the gases, and that no compound of the guest forms, so under a reactive gas it's only a coefficient, to be scaled down to the guest's real activity. A relaxation volume is the defect's swelling of the crystal at a fixed shape: the rise in the cell's pressure times its volume, over the bulk modulus for an even scaling of the perfect crystal. A free crystal's can differ much where the crystal is anisotropic or its atoms shift under pressure, and a small one even in sign. The strain energy is roughly what the even swelling would release, and hasn't been taken off.", "known_errors": "The main method was set against measurements of B, C, N or O in metals, few of which are the metals of chips: 17 activation energies were off by 11% on average (0.16 eV, at worst 0.59, and 8 too high), and their changes between hosts by 43%, with the right sign in 26 of the 27 large ones; 14 diffusivities were off by 1.3 decades on average (at worst 2.8, and 2 too high). That missed our marks for the diffusivities. Any other quantity here is unchecked. In tests, a still finer mesh moved barriers by up to 0.04 eV (3%) in eight cases, harder datasets at 600 eV by up to 0.01 eV (1%) in six, and a self-consistent density by as much in five. The fine mesh's own correction can be 0.2 eV (about 10%), so the path that the coarse one chose may not be quite the lowest. The cell's size wasn't tested. Relaxation volumes come from the coarse mesh, and were up to 12% off for five interstitials, and probably about 20% for copper's vacancy, though one doubtful test gave 50%. A hop that seemed to lie well under the highest had only one single point, which can miss its top.", "host": {"name": "Os", "structure": "hexagonal close-packed", "space_group": "P6_3/mmc (194)", "r²SCAN lattice constants, Å": [2.74, 2.74, 4.322], "r²SCAN bulk modulus, under a uniform stretch with no relaxation, GPa": 436, "supercell": "96 sites, about 11 Å or more from their images"}, "traps": "In r²SCAN, a vacancy binds this guest by 2.19 eV. Such traps lower the effective diffusivity, but not the steady permeation by interstitials.", "values": {"migration barrier along [0 0 1], eV": {"static": {"r²SCAN": 1.2, "r²SCAN+rVV10": 1.18, "PBEsol": 1.15, "RPBE": 1.1}, "with zero-point energies": {"r²SCAN": 1.16, "r²SCAN+rVV10": 1.15, "PBEsol": 1.11, "RPBE": 1.07}}, "migration barrier in all three dimensions, eV": {"static": {"r²SCAN": 1.71, "r²SCAN+rVV10": 1.71, "PBEsol": 1.62, "RPBE": 1.58}, "with zero-point energies": {"r²SCAN": 1.66, "r²SCAN+rVV10": 1.66, "PBEsol": 1.57, "RPBE": 1.53}}, "agreement": "r²SCAN, r²SCAN+rVV10, PBEsol and RPBE put the lowest static barrier from 1.10 to 1.20 eV, a spread of 8% of r²SCAN's value.", "diffusivity in the fastest direction": {"direction, in r²SCAN at 400 °C": "along [0 0 1]", "log₁₀ D, with D in m²/s": {"100 °C": {"r²SCAN": -22.5, "r²SCAN+rVV10": -22.3, "PBEsol": -21.8, "RPBE": -21.2}, "400 °C": {"r²SCAN": -15.3, "r²SCAN+rVV10": -15.2, "PBEsol": -14.9, "RPBE": -14.6}, "800 °C": {"r²SCAN": -12.0, "r²SCAN+rVV10": -11.9, "PBEsol": -11.8, "RPBE": -11.5}}, "activation energy at 400 °C, eV": {"r²SCAN": 1.19, "r²SCAN+rVV10": 1.18, "PBEsol": 1.14, "RPBE": 1.1}, "log₁₀ D₀ at 400 °C, with D₀ in m²/s": {"r²SCAN": -6.4, "r²SCAN+rVV10": -6.4, "PBEsol": -6.4, "RPBE": -6.4}}, "diffusivity in the slowest direction": {"direction, in r²SCAN at 400 °C": "within the (0 0 1) plane", "log₁₀ D, with D in m²/s": {"100 °C": {"r²SCAN": -29.0, "r²SCAN+rVV10": -28.9, "PBEsol": -27.7, "RPBE": -27.3}, "400 °C": {"r²SCAN": -18.8, "r²SCAN+rVV10": -18.8, "PBEsol": -18.1, "RPBE": -17.9}, "800 °C": {"r²SCAN": -14.1, "r²SCAN+rVV10": -14.1, "PBEsol": -13.6, "RPBE": -13.5}}, "activation energy at 400 °C, eV": {"r²SCAN": 1.7, "r²SCAN+rVV10": 1.69, "PBEsol": 1.6, "RPBE": 1.57}, "log₁₀ D₀ at 400 °C, with D₀ in m²/s": {"r²SCAN": -6.1, "r²SCAN+rVV10": -6.1, "PBEsol": -6.1, "RPBE": -6.1}}, "log₁₀ of the permeability in the fastest direction, in atoms m⁻¹ s⁻¹": {"under N₂": {"100 °C": {"r²SCAN": -42.8, "r²SCAN+rVV10": -41.7, "PBEsol": -39.3, "RPBE": -44.3}, "400 °C": {"r²SCAN": -15.8, "r²SCAN+rVV10": -15.2, "PBEsol": -13.9, "RPBE": -16.6}, "800 °C": {"r²SCAN": -3.2, "r²SCAN+rVV10": -2.8, "PBEsol": -2.0, "RPBE": -3.7}}, "under NH₃ and H₂": {"100 °C": {"r²SCAN": -46.0, "r²SCAN+rVV10": -45.0, "PBEsol": -45.9, "RPBE": -45.4}, "400 °C": {"r²SCAN": -15.0, "r²SCAN+rVV10": -14.5, "PBEsol": -14.9, "RPBE": -14.7}, "800 °C": {"r²SCAN": -0.4, "r²SCAN+rVV10": -0.1, "PBEsol": -0.4, "RPBE": -0.2}}}}, "the lowest form, in r²SCAN": {"form": "The guest lies 1.51 Å from the nearest site, which is one of Os.", "guest's nearest atoms' distances, Å": {"Os": [1.87, 1.91, 1.91, 1.91]}, "guest's Bader charge, e": -1.01, "guest's Bader volume, Å³": 7.0, "quanta of the guest's vibrations, meV": [91, 91, 113], "relaxation volume, Å³": 10.6, "strain energy of the fixed cell, eV": 0.11, "atoms around the guest (x y z from it, Å)": "Os 0.00 0.00 -1.87; Os 1.51 -0.87 0.78; Os -1.51 -0.87 0.78; Os 0.00 1.74 0.78; Os 0.00 0.00 2.85; Os 2.74 0.00 -1.53; Os -2.74 0.00 -1.53; Os -1.37 2.38 -1.53; Os 1.37 2.38 -1.53; Os 1.37 -2.37 -1.53; Os -1.37 -2.37 -1.53; Os 2.75 1.58 0.65; Os -2.74 1.58 0.65; Os 0.00 -3.17 0.65"}, "the highest saddle for travel along [0 0 1], in r²SCAN": {"on a hop in which": "the guest moves 2.13 Å", "form": "The guest lies 1.58 Å from the nearest site, which is one of Os.", "guest's nearest atoms' distances, Å": {"Os": [1.84, 1.84, 1.84]}, "guest's Bader charge, e": -0.92, "guest's Bader volume, Å³": 6.9, "quanta of the guest's vibrations across the path, meV": [111, 111], "relaxation volume, Å³": 10.2, "strain energy of the fixed cell, eV": 0.1, "atoms around the guest (x y z from it, Å)": "Os -1.59 0.92 0.00; Os 1.59 0.92 0.00; Os 0.00 -1.84 0.00; Os 0.00 1.61 -2.17; Os -1.40 -0.81 -2.17; Os 1.40 -0.81 -2.17; Os 0.00 1.61 2.17; Os -1.40 -0.81 2.17; Os 1.40 -0.81 2.17; Os 0.00 3.20 0.00; Os 2.77 -1.60 0.00; Os -2.77 -1.60 0.00"}, "the highest saddle for travel in all three dimensions, in r²SCAN": {"on a hop in which": "the guest moves 1.63 Å", "form": "The guest lies 1.59 Å from the nearest site, which is one of Os.", "guest's nearest atoms' distances, Å": {"Os": [1.86, 1.86, 1.87]}, "guest's Bader charge, e": -1.01, "guest's Bader volume, Å³": 7.0, "quanta of the guest's vibrations across the path, meV": [98, 100], "relaxation volume, Å³": 10.3, "strain energy of the fixed cell, eV": 0.11, "atoms around the guest (x y z from it, Å)": "Os 1.60 0.05 0.96; Os -1.60 0.05 0.96; Os 0.00 0.95 -1.61; Os 0.00 -2.28 0.82; Os 1.41 -1.47 -1.39; Os -1.41 -1.47 -1.39; Os 0.00 2.48 0.80; Os 0.00 0.88 2.97; Os 2.75 0.90 -1.38; Os -2.75 0.90 -1.38"}, "path": {"about": "These hops can be repeated without end, with any steps between forms that differ by under 0.35 Å, which are taken to have no barrier and aren't listed. Energies here are r²SCAN's with the quicker settings, which can be 0.1 eV or more off, over form A, which is the lowest. A form with no energy wasn't fully relaxed in DFT, and its shape may be a learned potential's. A is in none of these hops, so the barrier includes their forms' height over it, and reaching them from A may cost more.", "forms": {"A": {"energy, eV": 0.0, "form": "The guest lies 1.51 Å from the nearest site, which is one of Os.", "guest's nearest atoms' distances, Å": {"Os": [1.87, 1.91, 1.91, 1.91]}}, "B": {"energy, eV": null, "form": "The guest lies 1.91 Å from the nearest site, which is one of Os.", "guest's nearest atoms' distances, Å": {"Os": [2.03, 2.03, 2.03, 2.04, 2.04, 2.04]}}}, "hops": [{"from": "B", "to": "B", "in which": "the guest moves 2.13 Å", "top, eV": 1.17}]}, "run_times": ["a perfect crystal, relaxed in r²SCAN in VASP, 3 runs (2 atoms): 108 to 177 s each on 32 vCPUs (AMD EPYC).", "a perfect crystal, relaxed in PBEsol in VASP, 2 runs (2 atoms): 69 to 79 s each on 32 vCPUs (AMD EPYC).", "a perfect crystal, relaxed in RPBE in VASP, 2 runs (2 atoms): 114 to 118 s each on 32 vCPUs (AMD EPYC).", "a perfect crystal, relaxed in r²SCAN+rVV10 in VASP, 2 runs (2 atoms): 134 s each on 32 vCPUs (AMD EPYC, Intel Xeon).", "a reference gas, relaxed in r²SCAN in VASP, with its vibrations, 3 runs (2 to 4 atoms): 197 to 542 s each on 16 vCPUs (AMD EPYC).", "a reference gas, relaxed in PBEsol in VASP, with its vibrations, 3 runs (2 to 4 atoms): 131 to 211 s each on 16 vCPUs (AMD EPYC).", "a reference gas, relaxed in RPBE in VASP, with its vibrations, 3 runs (2 to 4 atoms): 90 to 210 s each on 16 vCPUs (AMD EPYC).", "a reference gas, relaxed in r²SCAN+rVV10 in VASP, with its vibrations, 3 runs (2 to 4 atoms): 550 to 1,448 s each on 16 vCPUs (AMD EPYC).", "single points in r²SCAN and r²SCAN+rVV10 in VASP, with Bader charges by critic2, and r²SCAN's levels on the fine mesh, 4 runs (96 to 97 atoms): 2,436 to 5,467 s each on 32 vCPUs (AMD EPYC).", "a PBEsol single point in VASP, on the coarse mesh, 4 runs (96 to 97 atoms): 813 to 2,219 s each on 16 vCPUs (AMD EPYC, Intel Xeon).", "a RPBE single point in VASP, on the coarse mesh, 4 runs (96 to 97 atoms): 1,015 to 1,644 s each on 16 vCPUs (AMD EPYC, Intel Xeon).", "a search for forms and paths with the learned potential PET-OMat-S 1.0, which only proposes structures (97 atoms): 349 s on 8 vCPUs (Intel Xeon).", "a search for forms and paths with the learned potential PET-MAD-S 1.6, which only proposes structures (97 atoms): 567 s on 8 vCPUs (Intel Xeon).", "the choice of the next runs, with any further paths from the learned potential PET-OMat-S 1.0, 3 runs: 2 s each on 4 vCPUs (AMD EPYC).", "a r²SCAN single point in VASP, to screen a proposed structure, 7 runs (97 atoms): 937 to 2,341 s each on 16 vCPUs (AMD EPYC, Intel Xeon).", "a r²SCAN relaxation in VASP, with the guest's force constants (97 atoms): 6,938 s on 32 vCPUs (Intel Xeon).", "a r²SCAN search for a saddle in VASP, with the guest's force constants and a descent to its ends, 2 runs (97 atoms): 6,055 to 10,021 s each on 32 vCPUs (AMD EPYC, Intel Xeon).", "PBEsol single points in VASP, with and without spin, 2 runs (97 atoms): 3,420 to 3,752 s each on 16 vCPUs (AMD EPYC, Intel Xeon)."]}